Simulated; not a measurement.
{"formula": "Sr8Rh3TaO16", "space_group": "I-4", "property": "Bader charges", "method": {"name": "r²SCAN, with Bader's analysis of the density", "program": "our DFT code", "known_error": "In our tests on over 100 crystals, our DFT code's and VASP's mean charges of an element differed by 0.01 e in the median, and by about 0.3 e at most, in perchlorates, where our DFT code's match a calculation with all the electrons."}, "notes": ["Sites are numbered by element in the order of the structure's list, and are given only where an element's atoms differ by 0.05 e or more.", "A Bader charge is not an oxidation state: in a salt it's usually smaller, and in an alloy it also counts how the atoms share the space.", "Our own script averages the atoms' charges, and gives any maximum of the density on a bond between two like atoms of a non-metal or metalloid to those atoms.", "Electrons between the atoms, as in an electride, count as an atom's unless the density has a maximum there.", "The values leave out spin–orbit coupling.", "The remaining notes are on the crystal's structure and ground state.", "Without a U, r²SCAN can turn an insulating oxide or halide with moments into a metal.", "The magnetic orders were compared without spin–orbit coupling, which is strong on Rh, and can change which is lowest.", "r²SCAN can give a metal moments that are too large, or that the real one lacks, and can choose the wrong order."], "caution": "The crystal's structure or ground state is in some doubt; see the notes after the results.", "values": {"mean_charges_e": {"Sr": 1.6, "Rh": 1.53, "Ta": 2.92, "O": -1.27}, "charges_of_unlike_sites_e": {"Rh1": 1.57, "Rh2": 1.57, "Rh3": 1.45, "O1": -1.31, "O2": -1.31, "O3": -1.34, "O4": -1.44, "O5": -1.1, "O6": -1.27}, "mean_basin_volumes_Å3": {"Sr": 16.5, "Rh": 10.7, "Ta": 8.6, "O": 13.5}}, "structure": {"cell": {"a": 5.515, "c": 25.585}, "sites": [["Sr", "4e", 0, 0, 0.1753], ["Sr", "4e", 0, 0, 0.3247], ["Sr", "4f", 0, 0.5, 0.0734], ["Sr", "4f", 0, 0.5, 0.5721], ["Rh", "2a", 0, 0, 0], ["Rh", "2b", 0, 0, 0.5], ["Rh", "2c", 0, 0.5, 0.25], ["Ta", "2d", 0, 0.5, 0.75], ["O", "4e", 0, 0, 0.0805], ["O", "4e", 0, 0, 0.4195], ["O", "4f", 0, 0.5, 0.1686], ["O", "4f", 0, 0.5, 0.6706], ["O", "8g", 0.2089, 0.2911, 0.0002], ["O", "8g", 0.2362, 0.2407, 0.75]], "relaxed_in": "r²SCAN", "starting_structure": "a guess, made by putting other elements into another crystal's structure, and relaxing or resizing it with learned potentials"}, "ground_state": {"method": "r²SCAN", "program": "our DFT code", "energy_above_hull_meV_per_atom": 2, "magnetic_order": "ferromagnetic", "kind_of_order_is_decided_in_this_method": false}, "notes_on_the_results": {"notes": ["The remaining notes are on the crystal's structure and ground state.", "The magnetic order is undecided, since the lowest states are too close to rank with confidence."]}, "run_times": {"this_property": ["Our DFT code, r²SCAN single point with Bader charges (28 atoms, 512 k-points, spin-polarised): 5.7 min on 16 vCPUs (AMD EPYC)."]}}